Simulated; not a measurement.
{"material": "C2/c LiTa₃O₈(110) on I4/mcm Ba₃SiO₅(112)", "family": "junctions of semiconductors and insulators", "design": {"substrate": "Ba3SiO5", "film": "LiTa3O8", "fit": 1}, "method": "One abrupt interface between two stoichiometric slabs in vacuum, at 0 K, with the film strained to the substrate. Indices are on the axes of each space group's standard setting. Each crystal was relaxed beforehand in r²SCAN+rVV10 in VASP. The learned potential PET-MAD ranked its faces and endings, and with D3 chose the arrangement, and but for magnetic metals and some other magnets set the film's thinning and inner displacements and each slab's far face, which DFT holds as they are. r²SCAN+rVV10 in our DFT code (PAW, 480 eV, dipole correction) relaxed up to 6 Å on each side of the interface, and the same atoms of each slab alone, for up to three pairs of endings. The values are those of the pair with the highest work of separation less the cost of its two cuts, which is the potential's less what the bare slabs gain in DFT. Band edges are those of the unstrained bulk crystals in HSE06, plus any spin–orbit shift from r²SCAN in VASP, lined up by the atoms' potentials in each slab's middle, and followed to the interface along any field there.", "check_against_measurements": {"summary": "The valence offsets were compared with published measurements on 103 pairs, whatever face was measured, and the conduction offsets on 40, many of them derived from measured gaps. They were 0.91 and 0.93 eV off (root mean square). Half of the valence offsets were within 0.38 eV, but 19 missed by over 1 eV, and the worst by 3.9 eV. Sorted afterwards, those with a face that is said to be made neutral by a partly filled plane, or with a warning of a field, did no better than predicting no change, and those with a gap of over 6 eV were about 1.2 eV off. The work and the dipole are unchecked. About a fifth of the library was added after this comparison: most of its magnets, ordered alloys and semimetals, every crystal of over 24 atoms, and those with Pr, Nd or a noble gas.", "properties": {"valence offset": {"bar": "missed, with a mean error in a change of 0.92 eV, against a bar of 0.35 and 1.76 for predicting no change", "least_change_taken_as_resolved": "0.95 eV"}, "conduction offset": {"bar": "missed, with a mean error in a change of 0.70 eV, against a bar of 0.35 and 1.42 for predicting no change", "least_change_taken_as_resolved": "0.95 eV"}}}, "known_limit": "Our DFT code often warns that a k-mesh, which is shifted off Γ, lacks the crystal's symmetry. For 107 bulk crystals with that warning, the HSE06 gaps were within 0.1 eV of VASP's. Its effect on the slabs is untested.", "warnings": ["Nothing tests how far the two crystals would react in time, or whether this interface could be grown. Other faces, endings or oxygen contents can give very different values."], "caution": "Some of these results are doubtful; see the notes after them.", "substrate": {"formula": "Ba3SiO5", "space_group": "I4/mcm", "lattice_lengths_A": [7.252, 7.252, 11.241], "face": "(112)", "cells_in_the_ending": 1, "outer_planes_before_relaxing": "Ba₂O, BaO₂ at 1.3 Å, O at 1.6 Å, Si₂O₂ at 1.9 Å (the cut goes through a plane of Ba₄O₂, and leaves it partly filled, with Ba₂O)", "on_the_relaxed_bare_face": "each element's outermost atom lies at a depth of 0.0 Å for Ba, 0.2 Å for O and 1.7 Å for Si", "hse06_gap_eV": 4.94, "r2scan_rvv10_gap_without_spin_orbit_coupling_eV": 3.93, "spin_orbit_coupling_included": true, "bare_ionisation_energy_eV": 3.23, "bare_electron_affinity_eV": -1.71}, "film": {"formula": "LiTa3O8", "space_group": "C2/c", "lattice_lengths_A": [9.385, 11.5, 5.027], "face": "(110)", "cells_in_the_ending": 1, "outer_planes_before_relaxing": "Li, O at 0.6 Å, O at 1.8 Å, TaO at 2.4 Å (the cut goes through a plane of O₂, and leaves it partly filled, with O)", "on_the_relaxed_bare_face": "each element's outermost atom lies at a depth of 0.0 Å for O, 0.1 Å for Li and 1.6 Å for Ta", "note": "The lattice lengths are the unstrained crystal's, and the bare levels the strained film's.", "hse06_gap_eV": 4.91, "r2scan_rvv10_gap_without_spin_orbit_coupling_eV": 3.9, "spin_orbit_coupling_included": true, "bare_ionisation_energy_eV": 7.71, "bare_electron_affinity_eV": 2.81}, "fit": "2 cells of LiTa₃O₈(110) on 1 of Ba₃SiO₅(112), with [1-10] along [11-1], in 78.0 Å² and 234 atoms; the film is strained by +2.8% and +1.8% in the plane and −1.3% along its normal", "values": {"valence_offset_eV": -3.24, "conduction_offset_eV": -3.27, "work_of_separation_J_per_m2": 0.99, "shortest_distance_across_A": 1.8, "interface_dipole_eV": 1.24, "alignment": "staggered (type II), with the lower conduction edge in LiTa₃O₈ and the higher valence edge in Ba₃SiO₅"}, "standard_errors": {}, "definitions": {"valence_offset_eV": "The film's valence edge less the substrate's.", "conduction_offset_eV": "The film's conduction edge less the substrate's.", "work_of_separation_J_per_m2": "The energy to part the interface into two relaxed slabs, with the film still strained.", "shortest_distance_across_A": "The shortest distance between an atom of the substrate and one of the film.", "interface_dipole_eV": "How far joining raises the film's levels against the substrate's, from where a common vacuum level puts them."}, "search": ["the learned potential PET-MAD, with D3's dispersion, relaxed 64 placings of 2 pairs of endings, and has a work of separation of 1.15 J/m² for this one", "Ba₃SiO₅ ends, before relaxing and in one cell of its face, in Ba₂O, BaO₂ at 1.3 Å, O at 1.6 Å, Si₂O₂ at 1.9 Å (the cut goes through a plane of Ba₄O₂, and leaves it partly filled, with Ba₂O)", "LiTa₃O₈ ends, before relaxing and in one cell of its face, in Li, O at 0.6 Å, O at 1.8 Å, TaO at 2.4 Å (the cut goes through a plane of O₂, and leaves it partly filled, with O)"], "other_endings": ["in the same DFT with LiTa₃O₈ ending in O, O at 1.3 Å, LiTaO at 1.8 Å, O at 2.1 Å (the cut goes through a plane of O₂, and leaves it partly filled, with O), which ranks 0.35 J/m² behind: valence offset −4.10 eV, conduction offset −4.14 eV, dipole +2.59 eV and work of separation 0.69 J/m², with a bare ionisation energy of 9.92 eV for LiTa₃O₈ and Li–O nearest across (its joined cell's furthest atom, of Li, moved 2.07 Å; less sure, for a field in a slab, charge in r²SCAN's own bands and a rearranged joined cell)"], "bonding": "shortest distance across 1.80 Å (Li–O, the film's atom first); contacts within 1.17 times their covalent radii and 0.7 Å of both atoms' shortest: Li–O 3.8 per nm² at 1.80–1.92 Å, O–Ba 7.7 per nm² at 2.69–3.22 Å", "structure": {"cell_A": [[7.608, 0.0, 0.0], [0.0, 10.256, 0.0], [0.0, 0.0, 56.0]], "symbols": "Ba Ba O O O Ba O Si Si O O O Ba O O O Ba Ba Ba Ba O O O Ba O Si Si O O O Ba O O O Ba Ba Ba Ba O O O Ba O Si Si O O O Ba O O O Ba Ba Ba Ba O O O Ba O Si Si O O O Ba O O O Ba Ba Ba Ba O O O Ba O Si Si O O O Ba O O O Ba Ba Li O O Ta O O O O Ta Ta O O O O Ta Ta O O O O Li Ta O O O O Ta Li O O O O Ta Ta O O O O Ta Ta O O O O Li Ta O O O O Ta Li O O O O Ta Ta O O O O Ta Ta O O O O Ta O O Li Li O O Ta O O O O Ta Ta O O O O Ta Ta O O O O Li Ta O O O O Ta Li O O O O Ta Ta O O O O Ta Ta O O O O Li Ta O O O O Ta Li O O O O Ta Ta O O O O Ta Ta O O O O Ta O O Li", "substrate_atoms": 90, "positions_from_the_learned_potential_A": [[4.02, 5.11, 6.97], [6.89, 0.66, 6.82], [4.86, 2.61, 7.01], [6.08, 6.34, 8.07], [6.07, 8.96, 7.92], [0.96, 7.55, 7.96], [3.69, 7.57, 8.09], [5.27, 7.68, 8.52], [5.23, 2.58, 8.59], [1.15, 0.05, 8.28], [1.86, 5.06, 8.23], [6.86, 2.46, 8.78], [1.88, 2.54, 8.86], [4.63, 3.93, 9.32], [4.53, 1.31, 9.35], [5.25, 7.79, 10.17], [6.91, 10.25, 10.44], [6.91, 5.06, 10.36], [3.13, 9.6, 10.21], [3.14, 5.84, 10.43], [0.89, 7.67, 10.6], [1.75, 1.25, 11.56], [1.76, 3.87, 11.55], [4.35, 2.55, 11.78], [7.04, 2.58, 11.97], [1.04, 2.56, 12.25], [1.04, 7.69, 12.25], [4.85, 5.13, 12.25], [4.85, -0.0, 12.25], [2.66, 7.69, 12.55], [5.32, 7.69, 12.76], [0.32, 9.01, 12.91], [0.32, 6.38, 12.91], [1.2, 2.56, 13.88], [2.77, 5.13, 14.14], [2.77, -0.0, 14.14], [6.58, 4.43, 14.14], [6.58, 0.7, 14.14], [4.34, 2.56, 14.4], [5.23, 6.38, 15.37], [5.23, 9.01, 15.37], [0.22, 7.69, 15.52], [2.89, 7.69, 15.73], [4.5, 7.69, 16.03], [4.5, 2.56, 16.03], [0.7, -0.0, 16.03], [0.7, 5.13, 16.03], [6.11, 2.56, 16.34], [1.17, 2.56, 16.55], [3.77, 3.88, 16.7], [3.77, 1.25, 16.7], [4.66, 7.69, 17.67], [6.23, -0.0, 17.93], [6.23, 5.13, 17.93], [2.42, 9.56, 17.93], [2.42, 5.83, 17.93], [0.19, 7.69, 18.19], [1.07, 1.25, 19.16], [1.07, 3.88, 19.16], [3.68, 2.56, 19.31], [6.34, 2.56, 19.52], [0.35, 2.57, 19.84], [0.35, 7.67, 19.84], [4.12, 5.12, 19.78], [4.19, 10.25, 19.7], [1.96, 7.64, 20.13], [4.66, 7.71, 20.33], [7.27, 8.99, 20.51], [7.21, 6.36, 20.47], [0.51, 2.6, 21.47], [2.04, 5.22, 21.73], [2.1, 0.01, 21.72], [5.81, 4.4, 21.65], [5.94, 0.67, 21.75], [3.79, 2.34, 21.89], [4.25, 6.44, 22.8], [4.44, 9.03, 22.65], [7.11, 7.68, 23.37], [2.13, 8.01, 23.49], [3.76, 7.84, 23.53], [3.74, 2.44, 23.53], [7.48, 10.25, 23.87], [7.19, 5.15, 23.62], [5.31, 2.4, 24.03], [0.55, 2.93, 24.24], [3.04, 3.86, 23.93], [2.81, 1.24, 24.11], [4.33, 7.84, 25.06], [4.98, 5.12, 25.11], [1.71, 9.76, 25.51], [5.94, 7.09, 49.08], [4.71, 8.49, 49.18], [6.03, 5.64, 47.92], [4.98, 9.17, 47.57], [6.7, 8.11, 47.38], [3.37, 10.24, 47.21], [4.37, 7.53, 46.47], [0.93, 6.16, 46.51], [6.73, 6.57, 46.31], [2.8, 6.53, 46.07], [5.8, 10.05, 45.45], [2.06, 8.25, 45.38], [6.68, 7.49, 44.6], [3.01, 5.65, 44.43], [5.94, 9.09, 43.75], [1.98, 9.08, 43.68], [0.27, 9.82, 43.63], [4.2, 8.2, 43.56], [5.3, 5.59, 42.84], [1.84, 7.47, 42.74], [7.58, 6.53, 42.49], [3.63, 6.49, 42.53], [2.71, 10.01, 42.04], [6.48, 8.36, 41.9], [3.88, 7.2, 40.8], [0.04, 5.55, 40.66], [6.73, 9.08, 40.17], [2.78, 9.04, 40.21], [0.91, 8.09, 39.96], [5.05, 9.97, 39.86], [6.16, 7.36, 39.16], [2.46, 5.76, 39.1], [0.75, 6.47, 39.01], [4.42, 6.51, 39.01], [7.36, 9.9, 38.26], [3.62, 8.13, 38.23], [0.67, 7.36, 37.3], [4.52, 5.59, 37.27], [7.47, 8.98, 36.52], [3.52, 9.02, 36.52], [1.81, 9.74, 36.43], [5.73, 8.13, 36.37], [6.83, 5.52, 35.66], [3.37, 7.4, 35.57], [1.5, 6.45, 35.32], [5.16, 6.41, 35.36], [4.24, 9.94, 34.87], [0.4, 8.29, 34.73], [5.4, 7.12, 33.63], [1.57, 5.48, 33.49], [0.65, 9.0, 33.0], [4.3, 8.96, 33.04], [2.44, 8.02, 32.78], [6.58, 9.89, 32.69], [0.08, 7.29, 31.96], [3.99, 5.66, 31.9], [2.29, 6.4, 31.87], [5.95, 6.4, 31.8], [1.25, 9.85, 31.1], [5.16, 8.01, 30.97], [2.2, 7.22, 30.14], [6.09, 5.44, 30.08], [1.45, 8.92, 29.52], [5.11, 8.91, 29.27], [3.3, 9.34, 29.03], [7.44, 7.95, 29.13], [0.88, 5.26, 28.32], [5.12, 7.34, 28.23], [6.89, 6.34, 28.03], [5.77, 9.82, 27.61], [7.08, 7.05, 26.38], [5.41, 8.26, 26.44], [5.94, 1.96, 49.08], [4.71, 3.36, 49.18], [6.03, 0.51, 47.92], [4.98, 4.04, 47.57], [6.7, 2.98, 47.38], [3.37, 5.11, 47.21], [4.37, 2.41, 46.47], [0.93, 1.03, 46.51], [6.73, 1.44, 46.31], [2.8, 1.4, 46.07], [5.8, 4.92, 45.45], [2.06, 3.13, 45.38], [6.68, 2.36, 44.6], [3.01, 0.53, 44.43], [5.94, 3.96, 43.75], [1.98, 3.95, 43.68], [0.27, 4.69, 43.63], [4.2, 3.07, 43.56], [5.3, 0.47, 42.84], [1.84, 2.35, 42.74], [7.58, 1.4, 42.49], [3.63, 1.36, 42.53], [2.71, 4.89, 42.04], [6.48, 3.23, 41.9], [3.88, 2.07, 40.8], [0.04, 0.43, 40.66], [6.73, 3.95, 40.17], [2.78, 3.91, 40.21], [0.91, 2.97, 39.96], [5.05, 4.84, 39.86], [6.16, 2.23, 39.16], [2.46, 0.63, 39.1], [0.75, 1.34, 39.01], [4.42, 1.39, 39.01], [7.36, 4.77, 38.26], [3.62, 3.01, 38.23], [0.67, 2.23, 37.3], [4.52, 0.46, 37.27], [7.47, 3.85, 36.52], [3.52, 3.9, 36.52], [1.81, 4.61, 36.43], [5.73, 3.0, 36.37], [6.83, 0.39, 35.66], [3.37, 2.27, 35.57], [1.5, 1.32, 35.32], [5.16, 1.29, 35.36], [4.24, 4.81, 34.87], [0.4, 3.16, 34.73], [5.4, 2.0, 33.63], [1.57, 0.35, 33.49], [0.65, 3.87, 33.0], [4.3, 3.84, 33.04], [2.44, 2.89, 32.78], [6.58, 4.76, 32.69], [0.08, 2.16, 31.97], [4.0, 0.54, 31.88], [2.29, 1.29, 31.86], [5.95, 1.28, 31.8], [1.27, 4.7, 31.08], [5.22, 2.87, 30.91], [2.21, 2.11, 30.15], [6.1, 0.3, 30.07], [1.48, 3.82, 29.45], [5.15, 3.78, 29.2], [3.34, 4.2, 28.98], [7.53, 2.8, 29.0], [0.86, 0.01, 28.27], [5.16, 2.2, 28.2], [6.83, 1.14, 28.01], [5.84, 4.77, 27.63], [7.27, 1.57, 26.33], [6.12, 0.86, 24.88]], "relaxed_positions_A": [[4.02, 5.11, 6.97], [6.89, 0.66, 6.82], [4.86, 2.61, 7.01], [6.08, 6.34, 8.07], [6.07, 8.96, 7.92], [0.96, 7.55, 7.96], [3.69, 7.57, 8.09], [5.27, 7.68, 8.52], [5.23, 2.58, 8.59], [1.15, 0.05, 8.28], [1.86, 5.06, 8.23], [6.86, 2.46, 8.78], [1.88, 2.54, 8.86], [4.63, 3.93, 9.32], [4.53, 1.31, 9.35], [5.25, 7.79, 10.17], [6.91, 10.25, 10.44], [6.91, 5.06, 10.36], [3.13, 9.6, 10.21], [3.14, 5.84, 10.43], [0.89, 7.67, 10.6], [1.75, 1.25, 11.56], [1.76, 3.87, 11.55], [4.35, 2.55, 11.78], [7.04, 2.58, 11.97], [1.04, 2.56, 12.25], [1.04, 7.69, 12.25], [4.85, 5.13, 12.25], [4.85, 0.0, 12.25], [2.66, 7.69, 12.55], [5.32, 7.69, 12.76], [0.32, 9.01, 12.91], [0.32, 6.38, 12.91], [1.2, 2.56, 13.88], [2.77, 5.13, 14.14], [2.77, 0.0, 14.14], [6.58, 4.43, 14.14], [6.58, 0.7, 14.14], [4.34, 2.56, 14.4], [5.23, 6.38, 15.37], [5.23, 9.01, 15.37], [0.22, 7.69, 15.52], [2.89, 7.69, 15.73], [4.5, 7.69, 16.03], [4.5, 2.56, 16.03], [0.7, 0.0, 16.03], [0.7, 5.13, 16.03], [6.11, 2.56, 16.34], [1.17, 2.56, 16.55], [3.77, 3.88, 16.7], [3.77, 1.25, 16.7], [4.66, 7.69, 17.67], [6.23, 0.0, 17.93], [6.23, 5.13, 17.93], [2.42, 9.56, 17.93], [2.42, 5.83, 17.93], [0.19, 7.69, 18.19], [1.07, 1.25, 19.16], [1.07, 3.88, 19.16], [3.68, 2.56, 19.31], [6.34, 2.56, 19.52], [0.35, 2.57, 19.83], [0.35, 7.67, 19.83], [4.09, 5.12, 19.84], [4.18, 10.26, 19.75], [1.97, 7.65, 20.14], [4.66, 7.71, 20.31], [7.27, 8.98, 20.52], [7.23, 6.36, 20.5], [0.51, 2.59, 21.47], [2.08, 5.21, 21.69], [2.12, 0.0, 21.67], [5.8, 4.39, 21.64], [5.94, 0.66, 21.73], [3.79, 2.34, 21.9], [4.26, 6.43, 22.82], [4.45, 9.02, 22.66], [7.1, 7.67, 23.27], [2.13, 8.0, 23.48], [3.76, 7.83, 23.53], [3.72, 2.42, 23.54], [7.44, 10.2, 23.95], [7.09, 5.14, 23.7], [5.28, 2.38, 24.06], [0.53, 2.91, 24.17], [3.02, 3.85, 23.93], [2.79, 1.22, 24.11], [4.3, 7.85, 25.08], [4.93, 5.12, 25.11], [1.71, 9.7, 25.48], [5.93, 7.11, 49.13], [4.7, 8.51, 49.23], [6.02, 5.65, 47.97], [4.96, 9.19, 47.62], [6.69, 8.13, 47.43], [3.36, 10.26, 47.26], [4.36, 7.55, 46.52], [0.92, 6.17, 46.56], [6.72, 6.59, 46.36], [2.79, 6.55, 46.12], [5.79, 10.06, 45.5], [2.05, 8.27, 45.43], [6.67, 7.5, 44.65], [3.0, 5.67, 44.48], [5.93, 9.11, 43.8], [1.97, 9.09, 43.73], [0.26, 9.83, 43.68], [4.19, 8.22, 43.61], [5.29, 5.61, 42.89], [1.83, 7.49, 42.79], [7.57, 6.54, 42.54], [3.62, 6.51, 42.58], [2.7, 10.03, 42.09], [6.47, 8.38, 41.95], [3.87, 7.22, 40.85], [0.03, 5.57, 40.71], [6.72, 9.09, 40.22], [2.77, 9.06, 40.26], [0.9, 8.11, 40.01], [5.04, 9.99, 39.91], [6.15, 7.37, 39.21], [2.45, 5.78, 39.15], [0.74, 6.48, 39.06], [4.41, 6.53, 39.06], [7.35, 9.91, 38.31], [3.61, 8.15, 38.28], [0.65, 7.37, 37.35], [4.51, 5.61, 37.32], [7.46, 8.99, 36.56], [3.51, 9.04, 36.57], [1.8, 9.75, 36.48], [5.72, 8.15, 36.42], [6.82, 5.53, 35.71], [3.36, 7.41, 35.62], [1.48, 6.47, 35.37], [5.15, 6.43, 35.41], [4.22, 9.96, 34.92], [0.39, 8.3, 34.77], [5.39, 7.14, 33.68], [1.56, 5.49, 33.54], [0.64, 9.02, 33.05], [4.29, 8.98, 33.09], [2.42, 8.03, 32.83], [6.57, 9.91, 32.74], [0.07, 7.3, 32.02], [3.98, 5.69, 31.94], [2.27, 6.43, 31.9], [5.93, 6.42, 31.83], [1.25, 9.86, 31.14], [5.18, 8.04, 31.0], [2.19, 7.25, 30.19], [6.09, 5.47, 30.14], [1.46, 8.96, 29.53], [5.13, 8.93, 29.29], [3.32, 9.36, 29.07], [7.45, 7.99, 29.17], [0.89, 5.31, 28.38], [5.12, 7.36, 28.28], [6.89, 6.38, 28.05], [5.8, 9.84, 27.65], [7.1, 7.1, 26.43], [5.43, 8.29, 26.4], [5.93, 1.98, 49.13], [4.7, 3.38, 49.23], [6.02, 0.53, 47.97], [4.96, 4.06, 47.62], [6.69, 3.0, 47.43], [3.36, 5.13, 47.26], [4.36, 2.42, 46.52], [0.92, 1.05, 46.56], [6.72, 1.46, 46.36], [2.79, 1.42, 46.12], [5.79, 4.94, 45.5], [2.05, 3.14, 45.43], [6.67, 2.38, 44.65], [3.0, 0.54, 44.48], [5.93, 3.98, 43.8], [1.97, 3.97, 43.73], [0.26, 4.71, 43.68], [4.19, 3.09, 43.61], [5.29, 0.48, 42.89], [1.83, 2.36, 42.79], [7.57, 1.42, 42.54], [3.62, 1.38, 42.58], [2.7, 4.9, 42.09], [6.47, 3.25, 41.95], [3.87, 2.09, 40.85], [0.03, 0.44, 40.71], [6.72, 3.97, 40.22], [2.77, 3.93, 40.26], [0.9, 2.98, 40.01], [5.04, 4.86, 39.91], [6.15, 2.25, 39.21], [2.45, 0.65, 39.15], [0.74, 1.36, 39.06], [4.41, 1.4, 39.06], [7.35, 4.79, 38.31], [3.61, 3.02, 38.28], [0.65, 2.25, 37.35], [4.51, 0.48, 37.32], [7.46, 3.87, 36.56], [3.51, 3.91, 36.57], [1.8, 4.63, 36.48], [5.72, 3.02, 36.42], [6.82, 0.41, 35.71], [3.36, 2.29, 35.62], [1.48, 1.34, 35.37], [5.15, 1.3, 35.41], [4.22, 4.83, 34.92], [0.39, 3.18, 34.77], [5.39, 2.01, 33.68], [1.56, 0.37, 33.54], [0.64, 3.89, 33.05], [4.29, 3.85, 33.09], [2.42, 2.91, 32.83], [6.57, 4.78, 32.74], [0.07, 2.17, 32.03], [3.98, 0.58, 31.93], [2.26, 1.32, 31.89], [5.92, 1.3, 31.83], [1.27, 4.71, 31.13], [5.23, 2.9, 30.95], [2.18, 2.14, 30.2], [6.09, 0.33, 30.13], [1.48, 3.86, 29.47], [5.16, 3.79, 29.22], [3.35, 4.22, 29.03], [7.51, 2.85, 29.04], [0.87, 0.08, 28.34], [5.15, 2.2, 28.26], [6.84, 1.18, 28.03], [5.85, 4.79, 27.67], [7.26, 1.62, 26.36], [6.09, 0.84, 24.87]], "largest_force_eV_per_A": 0.074}, "notes_on_the_results": {"warnings": ["Ba₃SiO₅'s bare levels, and so the dipole, are those of its partly filled plane, and may be far from a real surface's. So may the line-up, where the crystals hardly bond.", "In the slab of LiTa₃O₈, the elements' potentials have shifted from the bulk's by amounts that differ by 0.32 eV, and their mean places its edges.", "LiTa₃O₈'s bare levels, and so the dipole, are those of its partly filled plane, and may be far from a real surface's. So may the line-up, where the crystals hardly bond.", "The joined cell has rearranged, moving an atom of Li in LiTa₃O₈ by 3.1 Å, and another search could end elsewhere.", "The crystals have begun to react or mix, and the values include that. These atoms have lost at least half of their shortest bonds to their own crystal, and are bonded to the other: 1 Li of LiTa₃O₈ (from O to O)."]}, "run_times": ["structure search with the learned potential PET-MAD and D3 (234 atoms): 883 s on 16 vCPUs (AMD EPYC).", "r²SCAN+rVV10 potentials and edges of a bulk crystal in our DFT code, 2 runs (18 to 24 atoms): 9 to 10 s each on 16 vCPUs (AMD EPYC).", "HSE06 band edges of a bulk crystal in our DFT code (18 atoms): 22 s on 16 vCPUs (Intel Xeon).", "HSE06 band edges of a bulk crystal in our DFT code (24 atoms): 12 s on 60 vCPUs (AMD EPYC).", "r²SCAN+rVV10 relaxation of a slab in our DFT code, 5 runs (90 to 234 atoms): 59 to 997 s each on 16 vCPUs (AMD EPYC, Intel Xeon).", "r²SCAN+rVV10 single point of a slab in our DFT code, 5 runs (90 to 234 atoms): 45 to 482 s each on 16 vCPUs (Intel Xeon)."]}